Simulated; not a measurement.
{"material": "I4mm BaSrTi₂O₆(110) [perovskite (100)] on Pnma Sb₂Se₃(100)", "family": "junctions of semiconductors and insulators", "design": {"substrate": "Sb2Se3", "film": "BaSrTi2O6", "fit": 1}, "method": "One abrupt interface between two stoichiometric slabs in vacuum, at 0 K, with the film strained to the substrate. Indices are on the axes of each space group's standard setting. Each crystal was relaxed beforehand in r²SCAN+rVV10 in VASP. The learned potential PET-MAD ranked its faces and endings, and with D3 chose the arrangement, and but for magnetic metals and some other magnets set the film's thinning and inner displacements and each slab's far face, which DFT holds as they are. r²SCAN+rVV10 in our DFT code (PAW, 480 eV, dipole correction) relaxed up to 6 Å on each side of the interface, and the same atoms of each slab alone, for up to three pairs of endings. The values are those of the pair with the highest work of separation less the cost of its two cuts, which is the potential's less what the bare slabs gain in DFT. Band edges are those of the unstrained bulk crystals in HSE06, plus any spin–orbit shift from r²SCAN in VASP, lined up by the atoms' potentials in each slab's middle, and followed to the interface along any field there.", "check_against_measurements": {"summary": "The valence offsets were compared with published measurements on 103 pairs, whatever face was measured, and the conduction offsets on 40, many of them derived from measured gaps. They were 0.91 and 0.93 eV off (root mean square). Half of the valence offsets were within 0.38 eV, but 19 missed by over 1 eV, and the worst by 3.9 eV. Sorted afterwards, those with a face that is said to be made neutral by a partly filled plane, or with a warning of a field, did no better than predicting no change, and those with a gap of over 6 eV were about 1.2 eV off. The work and the dipole are unchecked. About a fifth of the library was added after this comparison: most of its magnets, ordered alloys and semimetals, every crystal of over 24 atoms, and those with Pr, Nd or a noble gas.", "properties": {"valence offset": {"bar": "missed, with a mean error in a change of 0.92 eV, against a bar of 0.35 and 1.76 for predicting no change", "least_change_taken_as_resolved": "0.95 eV"}, "conduction offset": {"bar": "missed, with a mean error in a change of 0.70 eV, against a bar of 0.35 and 1.42 for predicting no change", "least_change_taken_as_resolved": "0.95 eV"}}}, "known_limit": "Our DFT code often warns that a k-mesh, which is shifted off Γ, lacks the crystal's symmetry. For 107 bulk crystals with that warning, the HSE06 gaps were within 0.1 eV of VASP's. Its effect on the slabs is untested.", "warnings": ["BaSrTi₂O₆ is a small ordered cell, which stands for a crystal whose mixed atoms are usually disordered. Its gap and band edges may differ from a random one's by a few tenths of an eV.", "Nothing tests how far the two crystals would react in time, or whether this interface could be grown. Other faces, endings or oxygen contents can give very different values."], "substrate": {"formula": "Sb2Se3", "space_group": "Pnma", "lattice_lengths_A": [11.993, 3.991, 11.636], "face": "(100)", "cells_in_the_ending": 1, "outer_planes_before_relaxing": "Se, SbSe at 0.9 Å, SbSe at 2.0 Å, SbSe at 3.0 Å", "on_the_relaxed_bare_face": "each element's outermost atom lies at a depth of 0.0 Å for Se and 0.9 Å for Sb", "hse06_gap_eV": 1.34, "r2scan_rvv10_gap_without_spin_orbit_coupling_eV": 1.12, "spin_orbit_coupling_included": true, "bare_ionisation_energy_eV": 5.47, "bare_electron_affinity_eV": 4.13}, "film": {"formula": "BaSrTi2O6", "space_group": "I4mm", "lattice_lengths_A": [5.577, 5.577, 7.928], "face": "(110)", "cells_in_the_ending": 1, "outer_planes_before_relaxing": "Ti₂O₄, BaSrO₂ at 2.0 Å", "on_the_relaxed_bare_face": "each element's outermost atom lies at a depth of 0.0 Å for O, 0.2 Å for Ti, 1.9 Å for Sr and 2.0 Å for Ba", "note": "The lattice lengths are the unstrained crystal's, and the bare levels the strained film's.", "hse06_gap_eV": 3.31, "r2scan_rvv10_gap_without_spin_orbit_coupling_eV": 2.23, "spin_orbit_coupling_included": true, "bare_ionisation_energy_eV": 7.36, "bare_electron_affinity_eV": 4.05}, "fit": "3 cells of BaSrTi₂O₆(110) on 2 of Sb₂Se₃(100), with [001] along [010], in 92.9 Å² and 230 atoms; the film is strained by +0.7% and −1.7% in the plane and +0.6% along its normal", "values": {"valence_offset_eV": -1.47, "conduction_offset_eV": 0.49, "work_of_separation_J_per_m2": 0.4, "shortest_distance_across_A": 2.67, "interface_dipole_eV": 0.41, "alignment": "straddling (type I), with the lower conduction edge in Sb₂Se₃ and the higher valence edge in Sb₂Se₃"}, "standard_errors": {}, "definitions": {"valence_offset_eV": "The film's valence edge less the substrate's.", "conduction_offset_eV": "The film's conduction edge less the substrate's.", "work_of_separation_J_per_m2": "The energy to part the interface into two relaxed slabs, with the film still strained.", "shortest_distance_across_A": "The shortest distance between an atom of the substrate and one of the film.", "interface_dipole_eV": "How far joining raises the film's levels against the substrate's, from where a common vacuum level puts them."}, "search": ["the learned potential PET-MAD, with D3's dispersion, relaxed 32 placings of 2 pairs of endings, and has a work of separation of 0.43 J/m² for this one", "Sb₂Se₃ ends, before relaxing and in one cell of its face, in Se, SbSe at 0.9 Å, SbSe at 2.0 Å, SbSe at 3.0 Å", "BaSrTi₂O₆ ends, before relaxing and in one cell of its face, in Ti₂O₄, BaSrO₂ at 2.0 Å", "BaSrTi₂O₆'s indices are on its ordered cell's axes, and its (110) is the (100) face of its parent perovskite"], "other_endings": ["in the same DFT with BaSrTi₂O₆ ending in BaSrO₂, Ti₂O₄ at 2.0 Å, which ranks 0.09 J/m² behind: valence offset +0.57 eV, conduction offset +2.53 eV, dipole −0.72 eV and work of separation 0.31 J/m², with a bare ionisation energy of 4.18 eV for BaSrTi₂O₆ and O–Se nearest across (its joined cell's furthest atom, of Sr, moved 0.30 Å; less sure, for a field in a slab)"], "bonding": "shortest distance across 2.67 Å (Ti–Se, the film's atom first); contacts within 1.17 times their covalent radii and 0.7 Å of both atoms' shortest: Ti–Se 2.2 per nm² at 2.67 Å", "structure": {"cell_A": [[-7.983, 0.0, 0.0], [-3.991, -11.636, 0.0], [0.0, 0.0, 57.6]], "symbols": "Se Sb Se Se Sb Sb Se Se Sb Se Se Sb Se Se Sb Sb Se Se Sb Se Se Sb Se Se Sb Sb Se Se Sb Se Se Sb Se Se Sb Sb Se Se Sb Se Se Sb Se Se Sb Sb Se Se Sb Se Se Sb Se Se Sb Sb Se Se Sb Se Se Sb Se Se Sb Sb Se Se Sb Se Se Sb Se Se Sb Sb Se Se Sb Se Ba Sr O O O Ti Ti O O O Ba Sr O O O Ti Ti O O O Ba Sr O O O Ti Ti O O O Ba Sr O O O Ti Ti O O O Ba Sr O O O Ti Ti O O O Ba Sr O O O Ti Ti O O O Ba Sr O O O Ti Ti O O O Ba Sr O O O Ti Ti O O O Ba Sr O O O Ti Ti O O O Ba Sr O O O Ti Ti O O O Ba Sr O O O Ti Ti O O O Ba Sr O O O Ti Ti O O O Ba Sr O O O Ti Ti O O O Ba Sr O O O Ti Ti O O O Ba Sr O O O Ti Ti O O O", "substrate_atoms": 80, "positions_from_the_learned_potential_A": [[-6.99, -9.42, 7.19], [-5.0, -11.11, 8.06], [-5.0, -6.36, 8.01], [-6.99, -1.55, 9.18], [-6.99, -7.59, 9.25], [-4.99, -3.76, 10.17], [-4.99, -10.14, 10.44], [-6.99, -5.22, 11.27], [-6.99, -0.42, 11.51], [-4.99, -2.25, 12.34], [-6.99, -8.07, 13.29], [-4.99, -6.26, 14.07], [-4.99, -11.0, 14.28], [-6.99, -4.33, 15.17], [-6.99, -9.64, 15.45], [-4.99, -2.0, 16.17], [-4.99, -7.3, 16.45], [-6.99, -0.63, 17.34], [-6.99, -5.38, 17.55], [-4.99, -3.57, 18.33], [-6.99, -9.39, 19.29], [-4.99, -11.2, 20.07], [-4.99, -6.45, 20.28], [-6.99, -1.49, 21.17], [-6.99, -7.81, 21.45], [-4.99, -3.82, 22.17], [-4.99, -10.15, 22.45], [-6.99, -5.18, 23.34], [-6.99, -0.44, 23.55], [-4.99, -2.25, 24.33], [-6.98, -8.04, 25.26], [-4.99, -6.18, 26.12], [-4.98, -10.88, 26.26], [-6.98, -4.44, 27.2], [-6.98, -9.39, 27.49], [-4.98, -1.45, 27.88], [-4.98, -7.4, 28.45], [-6.98, -0.55, 29.39], [-7.0, -5.28, 29.66], [-5.0, -3.53, 30.02], [-10.98, -9.42, 7.19], [-8.99, -11.11, 8.06], [-8.99, -6.36, 8.01], [-2.99, -1.55, 9.18], [-3.0, -7.59, 9.25], [-8.99, -3.76, 10.17], [-8.98, -10.14, 10.44], [-3.0, -5.22, 11.27], [-3.0, -0.42, 11.51], [-1.0, -2.25, 12.34], [-2.99, -8.07, 13.29], [-8.98, -6.26, 14.07], [-8.98, -11.0, 14.28], [-2.99, -4.33, 15.17], [-10.98, -9.64, 15.45], [-1.0, -2.0, 16.17], [-8.98, -7.3, 16.45], [-2.99, -0.63, 17.34], [-2.99, -5.38, 17.55], [-8.98, -3.57, 18.33], [-10.98, -9.39, 19.29], [-8.98, -11.2, 20.07], [-8.98, -6.45, 20.28], [-2.99, -1.49, 21.17], [-2.99, -7.81, 21.45], [-8.98, -3.82, 22.17], [-8.98, -10.15, 22.45], [-2.99, -5.18, 23.34], [-2.99, -0.44, 23.55], [-1.0, -2.25, 24.33], [-2.99, -8.05, 25.26], [-8.98, -6.18, 26.12], [-8.97, -10.88, 26.26], [-2.99, -4.44, 27.2], [-10.98, -9.4, 27.49], [-0.99, -1.45, 27.88], [-8.98, -7.4, 28.45], [-2.99, -0.55, 29.39], [-3.01, -5.27, 29.68], [-8.99, -3.53, 30.02], [-6.83, -5.5, 50.41], [-2.81, -5.5, 50.13], [-4.89, -3.53, 50.39], [-4.9, -7.48, 50.39], [-8.89, -5.5, 48.44], [-8.8, -7.44, 48.49], [-8.8, -3.57, 48.49], [-6.89, -7.42, 48.47], [-6.89, -3.59, 48.46], [-4.86, -5.5, 48.47], [-2.84, -5.5, 46.43], [-6.81, -5.5, 46.43], [-4.89, -7.43, 46.45], [-4.89, -3.57, 46.45], [-4.91, -5.51, 44.51], [-8.79, -3.56, 44.49], [-8.79, -7.43, 44.49], [-6.91, -3.58, 44.5], [-6.91, -7.45, 44.48], [-8.9, -5.51, 44.47], [-6.84, -5.5, 42.51], [-2.82, -5.5, 42.51], [-4.9, -3.57, 42.51], [-4.88, -7.44, 42.51], [-8.9, -5.51, 40.54], [-8.79, -7.43, 40.52], [-8.79, -3.56, 40.52], [-6.91, -7.46, 40.53], [-6.91, -3.58, 40.51], [-4.91, -5.51, 40.51], [-2.85, -5.5, 38.54], [-6.81, -5.5, 38.54], [-4.9, -7.44, 38.54], [-4.88, -3.56, 38.54], [-4.93, -5.51, 36.59], [-8.78, -3.57, 36.56], [-8.77, -7.44, 36.59], [-6.93, -3.58, 36.58], [-6.93, -7.44, 36.56], [-8.92, -5.51, 36.55], [-6.83, -5.5, 34.53], [-2.81, -5.49, 34.45], [-4.9, -3.6, 34.61], [-4.89, -7.45, 34.58], [-8.92, -5.55, 32.57], [-8.76, -7.44, 32.72], [-8.75, -3.5, 32.68], [-6.95, -7.51, 32.61], [-6.96, -3.54, 32.68], [-4.95, -5.55, 32.53], [-10.82, -9.38, 50.41], [-6.81, -9.38, 50.13], [-8.89, -7.41, 50.39], [-8.89, -11.35, 50.39], [-4.9, -9.38, 48.44], [-4.81, -11.32, 48.49], [-4.81, -7.45, 48.49], [-10.88, -11.3, 48.47], [-2.9, -7.47, 48.46], [-8.86, -9.38, 48.47], [-6.84, -9.38, 46.43], [-10.8, -9.38, 46.43], [-8.89, -11.31, 46.45], [-8.88, -7.45, 46.45], [-8.9, -9.39, 44.51], [-4.79, -7.43, 44.49], [-4.79, -11.31, 44.49], [-2.92, -7.46, 44.5], [-10.9, -11.33, 44.48], [-4.91, -9.39, 44.47], [-10.83, -9.38, 42.51], [-6.81, -9.38, 42.51], [-8.89, -7.44, 42.51], [-8.87, -11.31, 42.51], [-4.91, -9.39, 40.54], [-4.79, -11.31, 40.52], [-4.79, -7.43, 40.52], [-10.9, -11.34, 40.53], [-2.92, -7.45, 40.51], [-8.9, -9.39, 40.51], [-6.84, -9.38, 38.54], [-10.8, -9.38, 38.54], [-8.89, -11.32, 38.54], [-8.87, -7.44, 38.54], [-8.92, -9.38, 36.6], [-4.78, -7.44, 36.6], [-4.78, -11.32, 36.59], [-2.94, -7.46, 36.58], [-10.92, -11.3, 36.57], [-4.93, -9.38, 36.55], [-10.82, -9.37, 34.54], [-6.79, -9.37, 34.48], [-8.88, -7.46, 34.58], [-8.87, -11.28, 34.6], [-4.93, -9.41, 32.56], [-4.76, -11.29, 32.74], [-4.77, -7.42, 32.72], [-10.94, -11.37, 32.69], [-2.96, -7.42, 32.61], [-8.95, -9.4, 32.53], [-2.83, -1.62, 50.41], [-6.81, -1.62, 50.13], [-4.89, -11.29, 50.39], [-8.89, -3.6, 50.39], [-4.9, -1.63, 48.44], [-4.81, -3.56, 48.49], [-8.8, -11.32, 48.49], [-2.9, -3.54, 48.47], [-6.89, -11.35, 48.46], [-0.87, -1.63, 48.47], [-6.84, -1.62, 46.43], [-2.81, -1.62, 46.43], [-8.89, -3.55, 46.45], [-4.89, -11.33, 46.45], [-0.92, -1.63, 44.51], [-8.79, -11.31, 44.49], [-4.79, -3.56, 44.49], [-6.91, -11.34, 44.5], [-2.92, -3.58, 44.48], [-4.91, -1.63, 44.47], [-2.85, -1.62, 42.51], [-6.81, -1.63, 42.51], [-4.9, -11.32, 42.51], [-8.87, -3.56, 42.51], [-4.91, -1.63, 40.54], [-4.79, -3.56, 40.52], [-8.79, -11.31, 40.52], [-2.92, -3.58, 40.53], [-6.91, -11.33, 40.51], [-0.92, -1.63, 40.51], [-6.84, -1.62, 38.54], [-2.82, -1.63, 38.54], [-8.89, -3.57, 38.54], [-4.88, -11.31, 38.54], [-0.92, -1.62, 36.58], [-8.77, -11.32, 36.59], [-4.78, -3.57, 36.56], [-6.93, -11.33, 36.59], [-2.94, -3.55, 36.58], [-4.94, -1.62, 36.53], [-2.84, -1.62, 34.55], [-6.8, -1.62, 34.49], [-4.91, -11.29, 34.6], [-8.91, -3.59, 34.61], [-4.93, -1.63, 32.66], [-4.76, -3.51, 32.68], [-8.75, -11.27, 32.73], [-2.97, -3.63, 32.68], [-6.95, -11.28, 32.67], [-0.94, -1.63, 32.64]], "relaxed_positions_A": [[-6.99, -9.42, 7.19], [-5.0, -11.11, 8.06], [-5.0, -6.36, 8.01], [-6.99, -1.55, 9.18], [-6.99, -7.59, 9.25], [-4.99, -3.76, 10.17], [-4.99, -10.14, 10.44], [-6.99, -5.22, 11.27], [-6.99, -0.42, 11.51], [-4.99, -2.25, 12.34], [-6.99, -8.07, 13.29], [-4.99, -6.26, 14.07], [-4.99, -11.0, 14.28], [-6.99, -4.33, 15.17], [-6.99, -9.64, 15.45], [-4.99, -2.0, 16.17], [-4.99, -7.3, 16.45], [-6.99, -0.63, 17.34], [-6.99, -5.38, 17.55], [-4.99, -3.57, 18.33], [-6.99, -9.39, 19.29], [-4.99, -11.2, 20.07], [-4.99, -6.45, 20.28], [-6.99, -1.49, 21.17], [-6.99, -7.81, 21.45], [-4.99, -3.82, 22.17], [-4.99, -10.15, 22.45], [-6.99, -5.18, 23.34], [-6.99, -0.44, 23.55], [-4.99, -2.25, 24.33], [-6.98, -8.08, 25.23], [-4.98, -6.2, 26.07], [-4.99, -10.92, 26.25], [-6.98, -4.46, 27.16], [-6.98, -9.42, 27.46], [-4.99, -1.5, 27.9], [-4.99, -7.42, 28.39], [-6.99, -0.58, 29.39], [-6.98, -5.27, 29.64], [-5.0, -3.51, 30.04], [-10.98, -9.42, 7.19], [-8.99, -11.11, 8.06], [-8.99, -6.36, 8.01], [-2.99, -1.55, 9.18], [-3.0, -7.59, 9.25], [-8.99, -3.76, 10.17], [-8.98, -10.14, 10.44], [-3.0, -5.22, 11.27], [-3.0, -0.42, 11.51], [-1.0, -2.25, 12.34], [-2.99, -8.07, 13.29], [-8.98, -6.26, 14.07], [-8.98, -11.0, 14.28], [-2.99, -4.33, 15.17], [-10.98, -9.64, 15.45], [-1.0, -2.0, 16.17], [-8.98, -7.3, 16.45], [-2.99, -0.63, 17.34], [-2.99, -5.38, 17.55], [-8.98, -3.57, 18.33], [-10.98, -9.39, 19.29], [-8.98, -11.2, 20.07], [-8.98, -6.45, 20.28], [-2.99, -1.49, 21.17], [-2.99, -7.81, 21.45], [-8.98, -3.82, 22.17], [-8.98, -10.15, 22.45], [-2.99, -5.18, 23.34], [-2.99, -0.44, 23.55], [-1.0, -2.25, 24.33], [-2.99, -8.08, 25.22], [-8.98, -6.2, 26.07], [-8.98, -10.92, 26.25], [-2.99, -4.46, 27.17], [-10.97, -9.43, 27.45], [-1.0, -1.5, 27.9], [-8.98, -7.42, 28.4], [-3.0, -0.58, 29.4], [-3.0, -5.26, 29.66], [-8.98, -3.52, 30.05], [-6.83, -5.49, 50.43], [-2.81, -5.49, 50.15], [-4.89, -3.52, 50.41], [-4.9, -7.47, 50.41], [-8.89, -5.49, 48.46], [-8.8, -7.43, 48.5], [-8.8, -3.56, 48.5], [-6.89, -7.41, 48.49], [-6.89, -3.58, 48.48], [-4.86, -5.49, 48.49], [-2.84, -5.49, 46.45], [-6.81, -5.49, 46.45], [-4.89, -7.42, 46.47], [-4.89, -3.56, 46.47], [-4.91, -5.5, 44.52], [-8.79, -3.55, 44.51], [-8.79, -7.42, 44.51], [-6.91, -3.57, 44.52], [-6.91, -7.44, 44.5], [-8.9, -5.5, 44.49], [-6.84, -5.49, 42.52], [-2.82, -5.49, 42.52], [-4.9, -3.56, 42.52], [-4.88, -7.43, 42.52], [-8.9, -5.5, 40.56], [-8.79, -7.43, 40.54], [-8.79, -3.55, 40.54], [-6.91, -7.45, 40.55], [-6.91, -3.57, 40.53], [-4.91, -5.5, 40.52], [-2.85, -5.49, 38.56], [-6.81, -5.49, 38.56], [-4.9, -7.43, 38.56], [-4.88, -3.55, 38.56], [-4.93, -5.5, 36.61], [-8.78, -3.56, 36.58], [-8.77, -7.43, 36.61], [-6.93, -3.57, 36.6], [-6.92, -7.43, 36.58], [-8.92, -5.51, 36.57], [-6.84, -5.49, 34.53], [-2.8, -5.48, 34.47], [-4.91, -3.59, 34.62], [-4.89, -7.43, 34.59], [-8.92, -5.54, 32.57], [-8.76, -7.43, 32.73], [-8.75, -3.49, 32.7], [-6.95, -7.5, 32.64], [-6.96, -3.52, 32.7], [-4.96, -5.53, 32.53], [-10.82, -9.37, 50.43], [-6.81, -9.37, 50.15], [-8.89, -7.4, 50.41], [-8.89, -11.34, 50.41], [-4.9, -9.37, 48.46], [-4.81, -11.31, 48.5], [-4.81, -7.44, 48.5], [-10.88, -11.29, 48.49], [-2.9, -7.46, 48.48], [-8.86, -9.37, 48.49], [-6.84, -9.37, 46.45], [-10.8, -9.37, 46.45], [-8.89, -11.3, 46.47], [-8.88, -7.44, 46.47], [-8.9, -9.38, 44.52], [-4.79, -7.43, 44.51], [-4.79, -11.3, 44.51], [-2.92, -7.45, 44.52], [-10.9, -11.32, 44.5], [-4.91, -9.38, 44.49], [-10.83, -9.37, 42.52], [-6.81, -9.37, 42.52], [-8.89, -7.43, 42.52], [-8.87, -11.31, 42.52], [-4.91, -9.38, 40.56], [-4.79, -11.3, 40.54], [-4.79, -7.42, 40.54], [-10.9, -11.33, 40.55], [-2.92, -7.44, 40.53], [-8.9, -9.38, 40.52], [-6.84, -9.37, 38.56], [-10.8, -9.37, 38.56], [-8.89, -11.31, 38.56], [-8.87, -7.43, 38.56], [-8.91, -9.37, 36.61], [-4.78, -7.43, 36.61], [-4.78, -11.31, 36.61], [-2.93, -7.44, 36.59], [-10.91, -11.29, 36.59], [-4.93, -9.37, 36.57], [-10.83, -9.36, 34.55], [-6.79, -9.36, 34.49], [-8.88, -7.45, 34.59], [-8.87, -11.27, 34.61], [-4.93, -9.39, 32.59], [-4.77, -11.28, 32.76], [-4.77, -7.42, 32.73], [-10.95, -11.36, 32.7], [-2.96, -7.4, 32.63], [-8.95, -9.39, 32.54], [-2.83, -1.61, 50.43], [-6.81, -1.61, 50.15], [-4.89, -11.28, 50.41], [-8.89, -3.59, 50.41], [-4.9, -1.62, 48.46], [-4.81, -3.55, 48.5], [-8.8, -11.31, 48.5], [-2.9, -3.53, 48.49], [-6.89, -11.34, 48.48], [-0.87, -1.62, 48.49], [-6.84, -1.61, 46.45], [-2.81, -1.61, 46.45], [-8.89, -3.54, 46.47], [-4.89, -11.32, 46.47], [-0.92, -1.62, 44.52], [-8.79, -11.3, 44.51], [-4.79, -3.55, 44.51], [-6.91, -11.33, 44.52], [-2.92, -3.57, 44.5], [-4.91, -1.62, 44.49], [-2.85, -1.61, 42.52], [-6.81, -1.62, 42.52], [-4.9, -11.31, 42.52], [-8.87, -3.55, 42.52], [-4.91, -1.62, 40.56], [-4.79, -3.55, 40.54], [-8.79, -11.3, 40.54], [-2.92, -3.57, 40.55], [-6.91, -11.32, 40.53], [-0.92, -1.62, 40.52], [-6.84, -1.61, 38.56], [-2.82, -1.62, 38.56], [-8.89, -3.56, 38.56], [-4.88, -11.31, 38.56], [-0.92, -1.61, 36.59], [-8.77, -11.31, 36.61], [-4.78, -3.56, 36.58], [-6.92, -11.32, 36.61], [-2.94, -3.54, 36.6], [-4.93, -1.61, 36.55], [-2.85, -1.61, 34.56], [-6.79, -1.61, 34.5], [-4.91, -11.28, 34.61], [-8.92, -3.59, 34.62], [-4.92, -1.61, 32.68], [-4.77, -3.51, 32.7], [-8.75, -11.27, 32.75], [-2.97, -3.62, 32.69], [-6.95, -11.27, 32.68], [-0.94, -1.61, 32.65]], "largest_force_eV_per_A": 0.021}, "run_times": ["structure search with the learned potential PET-MAD and D3 (230 atoms): 748 s on 16 vCPUs (AMD EPYC).", "r²SCAN+rVV10 potentials and edges of a bulk crystal in our DFT code, 2 runs (10 to 20 atoms): 10 to 27 s each on 16 vCPUs (AMD EPYC).", "HSE06 band edges of a bulk crystal in our DFT code, 2 runs (10 to 20 atoms): 11 to 43 s each on 16 vCPUs (AMD EPYC).", "r²SCAN+rVV10 relaxation of a slab in our DFT code, 5 runs (80 to 230 atoms): 114 to 1,751 s each on 16 vCPUs (Intel Xeon).", "r²SCAN+rVV10 single point of a slab in our DFT code, 5 runs (80 to 230 atoms): 119 to 1,535 s each on 16 vCPUs (Intel Xeon)."]}